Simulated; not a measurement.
{"formula": "GaRhS3", "space_group": "Pnma", "property": "elastic stiffness", "method": {"name": "r²SCAN, from the stresses under strains of about 1% with the atoms relaxed, at 0 K", "program": "dft", "known_error": "In our tests of r²SCAN on semiconductors and insulators without moments, the bulk modulus was typically 6% from the measured one (167 crystals), and the shear modulus 4%, mostly too high (57)."}, "notes": ["The constants are the independent ones, in Voigt's notation, with x along a and y in the plane of a and b.", "The first three moduli are a polycrystal's, as Hill's means of Reuss's and Voigt's bounds, and they give the sound speeds and the Debye temperature. The hydrostatic bulk modulus is a single crystal's, in the limit of zero pressure. The minimum conductivity is Cahill's estimate of what vibrations alone would carry in the same solid fully disordered, at high temperature, and isn't the crystal's.", "An elastically stable crystal can still have unstable vibrations.", "The remaining notes are on the crystal's structure and ground state.", "The gap in r²SCAN is typically 20 to 30% too narrow, by our tests."], "caution": "Some of these results are doubtful; see the notes after them.", "structure": {"cell": {"a": 9.698, "b": 3.613, "c": 11.928}, "sites": [["Ga", "4c", 0.2435, 0.25, 0.204], ["Rh", "4c", 0.4058, 0.25, 0.8928], ["S", "4c", 0.2586, 0.25, 0.3941], ["S", "4c", 0.3997, 0.25, 0.6901], ["S", "4c", 0.4351, 0.25, 0.0913]], "relaxed_in": "r²SCAN", "starting_structure": "a guess, made by putting other elements into another crystal's structure, and relaxing or resizing it with learned potentials"}, "values": {"bulk_modulus_GPa": 45.6, "shear_modulus_GPa": 23.7, "young_modulus_GPa": 60.6, "poisson_ratio": 0.28, "elastically_stable": true, "elastic_constants_GPa": {"C11": 49.6, "C12": 25.5, "C13": 38.3, "C22": 145, "C23": 22.2, "C33": 66.0, "C44": 22.8, "C55": 34.1, "C66": 21.9}, "density_g_per_cm3": 4.27, "hydrostatic_bulk_modulus_GPa": 43.0, "bulk_modulus_bounds_GPa": [43.0, 48.1], "shear_modulus_bounds_GPa": [20.0, 27.4], "universal_anisotropy_index": 2.0, "bulk_over_shear_modulus": 1.92, "young_moduli_along_x_y_z_GPa": [26.2, 132, 36.4], "linear_compressibilities_along_x_y_z_per_TPa": [13.7, 3.56, 6.01], "longitudinal_sound_speed_km_per_s": 4.25, "transverse_sound_speed_km_per_s": 2.36, "mean_sound_speed_km_per_s": 2.62, "debye_temperature_K": 284, "minimum_lattice_thermal_conductivity_W_per_m_K": 0.66}, "ground_state": {"method": "r²SCAN", "program": "dft", "energy_above_hull_meV_per_atom": 0, "magnetic_order": "none"}, "notes_on_the_results": {"notes": ["The crystal is so anisotropic that its polycrystal's shear modulus, and what follows from that, is only a rough guide."]}, "run_times": {"this_property": ["r²SCAN relaxation in a fixed cell for the elastic constants, 7 runs (20 atoms, 60 k-points): from 12 s (3 steps) to 25 s (5 steps) on 16 vCPUs (AMD EPYC), summing to 2.3 min."]}}